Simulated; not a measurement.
{"formula": "Ra4Cu2Sc2O9", "space_group": "Fmmm", "property": "effective masses", "method": {"name": "r²SCAN without spin–orbit coupling or phonons, as the bare bands' conductivity masses, averaged over each edge's carriers at 300 K", "program": "The DFT code and BoltzTraP2 26.3.1", "known_error": "We have no test on magnets or on bands as narrow as its electrons', whose masses depend strongly on the functional, and whose real carriers often hop as small polarons."}, "notes": ["A carrier's mass is the harmonic mean over directions.", "The distance to the next band is the least at one k-point, among the states within 0.1 eV of the edge.", "The masses are averaged over magnetic domains.", "Spin–orbit coupling on its heavy atoms can change the masses markedly.", "The moments are held in their order, which a real crystal may have lost at 300 K. Another order, even of nearly the same energy, can halve or double a heavy mass.", "Values are capped at 50 mₑ. A heavier mass is only rough, and the interpolation's noise can make it far too light.", "The remaining notes are on the crystal's structure and ground state.", "Nearly all the compounds of Ra from which the hull is built are copies of like elements' compounds, so a missing competing phase is likelier than usual.", "r²SCAN can choose the wrong magnetic order, or give one to a crystal that really has none."], "caution": "Some of these results are doubtful; see the notes after them.", "structure": {"cell": {"a": 8.414, "b": 8.449, "c": 15.95}, "sites": [["Ra", "16n", 0.2472, 0, 0.1299], ["Cu", "8h", 0, 0.2247, 0], ["Sc", "8c", 0, 0.25, 0.25], ["O", "4a", 0, 0, 0], ["O", "8f", 0.25, 0.25, 0.25], ["O", "8i", 0, 0, 0.2459], ["O", "16m", 0, 0.2363, 0.3885]], "relaxed_in": "r²SCAN", "starting_structure": "a guess, made by putting other elements into another crystal's structure, with its cell estimated from like compounds, by learned potentials and a fit to DFT's volumes"}, "values": {"electron_mass_mₑ": 7.4, "electron_masses_by_direction_mₑ": {"along c": 3.5, "along b": 8.7, "along a": "over 50"}, "electron_density_of_states_mass_mₑ": 13, "effective_density_of_conduction_states_at_300_K_per_cm3": 1.2e+21, "distance_to_the_next_conduction_band_of_its_spin_eV": 0.0, "hole_mass_mₑ": 2.7, "hole_masses_by_direction_mₑ": {"along c": 1.3, "along a": 4.7, "along b": 7.1}, "hole_density_of_states_mass_mₑ": 5.1, "effective_density_of_valence_states_at_300_K_per_cm3": 2.9e+20, "distance_to_the_next_valence_band_of_its_spin_eV": 0.01}, "ground_state": {"method": "r²SCAN", "program": "dft", "energy_above_hull_meV_per_atom": 0, "magnetic_order": "antiferromagnetic"}, "notes_on_the_results": {"notes": ["Electrons: 3.49 mₑ along c, 8.72 along b and 160 along a, with a harmonic mean of 7.36. Their density-of-states mass, with all bands and valleys, is 12.8 mₑ. At the edge's own wavevector, the next band of its spin lies 0.08 eV higher. Among the states within 0.1 eV of the edge, that vertical distance falls to zero.", "The gap of these bands, 0.82 eV, is well under HSE06's, 2.31, so their edges may be other states than the real ones, or have other shapes.", "The magnetic cell is twice as large as the crystal's primitive cell. That folds the bands, so the next band can be the same one, brought from another wavevector.", "The remaining notes are on the crystal's structure and ground state.", "Where a spin is spread over several atoms, as here, the gap in r²SCAN was typically about half of HSE06's in our tests."]}, "run_times": {"this_property": ["r²SCAN single point with band energies, 9 runs (34 atoms, 144 k-points, spin-polarised): from 5.7 min (bands at 2 k-points) to 22 min (bands at 160 k-points) on 16 vCPUs, summing to 1.9 h.", "BoltzTraP2, band interpolation and Boltzmann transport (34 atoms, 24 bands, 587 irreducible k-points): 9 s on 4 vCPUs (AMD EPYC).", "Together these used 30 vCPU-hours."]}}